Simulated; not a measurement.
{"subject": "Diffusion of the O interstitial, at charge 0, along the Σ5 (210)[001] symmetric tilt boundary of MgO (rock salt)", "series": ["Interstitials diffusing along the Σ5 (210)[001] symmetric tilt boundary of MgO (rock salt), in which the moving element or its charge changes", "Diffusion of the O interstitial, at charge 0, along grain boundaries of MgO (rock salt), in which the boundary changes"], "method": "Plane-wave PAW r²SCAN, at a cutoff of 540 eV, with no spin–orbit coupling, zero-point energy, tunnelling or entropy. The periodic cell has 330 sites and one defect, 9.4 Å from its images. Its size is fixed, as are the atoms at its second boundary, 16.1 Å away on one side and 16.9 Å on the other side. The perfect crystal's cell has 128 sites, and meshes that are about as dense. A learned potential proposed the defect's forms and the hops between them, some of several atoms at once, within about 4.5 Å of the boundary. An optimiser of ours then relaxed on r²SCAN's forces the forms that might be lowest, and the forms and saddles of the lowest routes, aiming at 0.03 eV/Å, on 2 k-points and with a Gaussian smearing of 0.01 eV. Those runs had no spin. Hops in which atoms pass from site to site in a ring round the cell were left out. Each relaxed hop was traced from end to end, in steps that move no atom by more than about 0.7 Å, so a short one may have no points but its ends and its top. No frequencies were calculated. Each energy is a single point on 2 k-points, with a search for lower electronic states, extrapolated from a smearing of 0.01 eV. In the hybrids that search is the program's lighter one. The other methods are such single points on r²SCAN's deciding structures, on 2 k-points, scaled to their own volume of MgO: HSE06 (510 eV, lengths × 0.9995), DD-PBE0 (510 eV, lengths × 0.9958) and PBEsol (510 eV, lengths × 1.0027). Lengths, charges and moments are r²SCAN's. DD-PBE0 is a dielectric-dependent hybrid, whose share of exact exchange, 0.333, is one over r²SCAN's electronic permittivity of the host. Levels are means over the k-points, counted from the perfect crystal's valence edge. One with little share near the defect is the host's. A route is a chain of hops that carries the defect on without end, at least partly along the named direction, and its migration barrier is its highest point over that defect's lowest form. Of the host's atoms only O was sent from site to site, so forms and routes with antisites weren't sought, though any that turned up count. They could raise or lower the barrier. The clean boundary has the crystal's composition, and a strongly bound defect may mean that a real one doesn't. Each migration barrier counts from the lowest state in its own cell, so where the boundary binds the mover it can have a higher one than the crystal and still carry more.", "known_errors": "In random cases with a gap, a second search, twice as hard and on another potential, changed the easiest direction's value by 0.14 eV on average (10% of the mean value), and by over 0.1 eV in 2 of 12, and the other direction's by 0.05 eV on average (3% of the mean value), and by over 0.1 eV in 1 of 10. In tests, mostly of metals' grain boundaries, a new search in a cell of about twice the area changed the easiest direction's value by 0.15 eV on average (8% of the mean value), and by over 0.1 eV in 7 of 12, and the other direction's by 0.13 eV on average (6% of the mean value), and by over 0.1 eV in 3 of 11. One ordered boundary or interface at 0 K isn't a real one, which is more disordered and has many routes.", "lab_check": "This sort missed its lab check, of migration barriers in oxides. The mean error of r²SCAN was 2.69 eV for 6 measured activation energies, none in HfO₂ (75% of their size, with all of ours too low). Differences between movers in one oxide were off by 2.33 eV, or 166% of their measured size. A measured one can include the cost of forming the defect, which a migration barrier doesn't.", "clean_boundary": {"method": "r²SCAN", "crystal": "rock salt", "sigma": 5, "disorientation_deg": 36.87, "energy_J_m2": 1.555, "excess_volume_A": 0.99, "work_of_separation_J_m2": 2.12, "roomiest_hole_radius_A": 2.44, "roomiest_hole_radius_in_the_bulk_A": 1.82, "repeat_in_coincidence_cells": 1, "found_by": "A search of 384 trials on interatomic potentials, ranked by the learned PET-MAD, varied the grains' slide, the boundary's number of atoms and its repeat, at the crystal's composition. r²SCAN relaxed the lowest candidates, and this is the lowest of those that ended soundly, or the simplest that ties with it."}, "gap_of_the_perfect_crystal_eV": {"r²SCAN": 5.69, "HSE06": 6.56, "DD-PBE0": 8.27, "PBEsol": 4.62}, "in_the_perfect_crystal": [{"defect": "the O interstitial", "searched": {"PET-MAD": {"starts": 64, "forms": 2, "paths": 73}, "r²SCAN": {"forms": 1, "paths": 2, "further_tops_looked_at": 2}}, "forms": [{"form": "A", "O_atom_farthest_off_a_site": {"neighbours_A": {"O": [1.42]}, "next_atom_beyond_those_A": 1.92, "Voronoi_volume_A3": 8.0, "from_the_nearest_O_site_A": 0.71, "Bader_charge_e": -0.91}, "levels": {"r²SCAN": {"highest_filled": {"eV": 0.44, "share_near_the_defect": 0.74}, "lowest_empty": {"eV": 6.39, "share_near_the_defect": 0.24}}, "HSE06": {"highest_filled": {"eV": 0.29, "share_near_the_defect": 0.7}, "lowest_empty": {"eV": 7.31, "share_near_the_defect": 0.14}}}, "over_the_lowest_form_eV": {"r²SCAN": 0.0}}], "main_hops": [{"hop": 1, "between_forms": ["A", "A"], "atoms_that_move_A": [["O", 1.99]], "O_at_the_top": {"neighbours_A": {"O": [1.8, 1.81], "Mg": [1.82, 1.82]}, "next_atom_beyond_those_A": 2.51, "Voronoi_volume_A3": 7.5, "Bader_charge_e": -0.85}, "levels": {"r²SCAN": {"highest_filled": {"eV": 0.25, "share_near_the_defect": 0.87}, "lowest_empty": {"eV": 4.03, "share_near_the_defect": 0.96}}, "HSE06": {"highest_filled": {"eV": 0.16, "share_near_the_defect": 0.71}, "lowest_empty": {"eV": 5.33, "share_near_the_defect": 0.96}}}, "top_over_its_two_ends_eV": {"r²SCAN": [1.18, 1.18]}, "top_over_the_lowest_form_eV": {"r²SCAN": 1.18}}], "lowest_route_in_any_direction": {"hops_in_a_repeat": 1, "repeat_A": 2.97, "highest_hop": 1, "migration_barrier_eV": {"r²SCAN": 1.18, "HSE06": 1.54, "DD-PBE0": 1.71, "PBEsol": 1.03}}}], "at_the_boundary": [{"defect": "the O interstitial", "searched": {"PET-MAD": {"starts": 244, "forms": 45, "paths": 476}, "r²SCAN": {"forms": 4, "further_tops_looked_at": 10}}, "forms": [{"form": "A", "O_atom_farthest_off_a_site": {"height_A": 0.63, "neighbours_A": {"O": [1.53]}, "next_atom_beyond_those_A": 2.08, "Voronoi_volume_A3": 13.0, "from_the_nearest_O_site_A": 1.59, "Bader_charge_e": -0.8}, "host_atoms_well_off_their_sites": 1, "levels": {"r²SCAN": {"highest_filled": {"eV": 0.21, "share_near_the_defect": 0.82}, "lowest_empty": {"eV": 4.27, "share_near_the_defect": 0.86}}, "HSE06": {"highest_filled": {"eV": 0.09, "share_near_the_defect": 0.65}, "lowest_empty": {"eV": 5.57, "share_near_the_defect": 0.4}}}, "over_the_lowest_form_eV": {"r²SCAN": 0.0}}], "main_hops": [], "lowest_route_along_[001]": "None was finished.", "lowest_route_along_[1-20]": "None was finished."}], "no_result": "These searches give no migration barrier along the boundary.", "run_times": ["search for forms and paths on the learned potential PET-MAD (331 atoms): 27,170 s on 16 vCPUs (AMD EPYC).", "r²SCAN relaxations of forms, paths and saddles in the DFT code, 6 runs (331 atoms): 793 to 2,514 s each on 16 vCPUs (Intel Xeon).", "search for forms and paths on the learned potential PET-MAD, 5 runs (129 to 331 atoms): 3 to 13,027 s each on 8 vCPUs (AMD EPYC, Intel Xeon).", "r²SCAN single point, with a search for lower electronic states, in the DFT code (331 atoms): 18 s on one H100.", "HSE06 stresses of the perfect crystal, for its lattice, in the DFT code (2 atoms): 10 s on 16 vCPUs (Intel Xeon).", "HSE06 single point, with a search for lower electronic states, in the DFT code (331 atoms): 61 s on one H100.", "r²SCAN electronic permittivity of the perfect crystal (2 atoms): 8 s on 16 vCPUs (Intel Xeon).", "DD-PBE0 stresses of the perfect crystal, for its lattice, in the DFT code (2 atoms): 11 s on 16 vCPUs (AMD EPYC).", "DD-PBE0 single point, with a search for lower electronic states, in the DFT code (331 atoms): 88 s on one H100.", "PBEsol stresses of the perfect crystal, for its lattice, in the DFT code (2 atoms): 7 s on 16 vCPUs (Intel Xeon).", "PBEsol single point, with a search for lower electronic states, in the DFT code (331 atoms): 18 s on one H100.", "r²SCAN single point, with a search for lower electronic states, in the DFT code (330 atoms): 19 s on one H200.", "HSE06 single point, with a search for lower electronic states, in the DFT code, 4 runs (128 to 330 atoms): 18 to 59 s each on one H200.", "DD-PBE0 single point, with a search for lower electronic states, in the DFT code, 4 runs (128 to 330 atoms): 20 to 76 s each on one H200.", "PBEsol single point, with a search for lower electronic states, in the DFT code (330 atoms): 14 s on one H200.", "r²SCAN band edges of the perfect crystal (2 atoms): 8 s on 16 vCPUs (Intel Xeon).", "HSE06 band edges of the perfect crystal (2 atoms): 7 s on 16 vCPUs (Intel Xeon).", "DD-PBE0 band edges of the perfect crystal (2 atoms): 8 s on 16 vCPUs (AMD EPYC).", "PBEsol band edges of the perfect crystal (2 atoms): 5 s on 16 vCPUs (Intel Xeon).", "r²SCAN relaxations of forms, paths and saddles in the DFT code, 4 runs (129 atoms): 239 to 424 s each on 8 vCPUs (AMD EPYC).", "r²SCAN single point, with a search for lower electronic states, in the DFT code, 3 runs (128 to 129 atoms): 222 to 308 s each on 8 vCPUs (AMD EPYC).", "PBEsol single point, with a search for lower electronic states, in the DFT code, 3 runs (128 to 129 atoms): 141 to 144 s each on 8 vCPUs (AMD EPYC, Intel Xeon)."]}